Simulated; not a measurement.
{"material": "amorphous Si₆₉Al₁₇Ta₁₄ oxynitride with 33% N", "family": "silicate, aluminate and oxynitride glasses", "design": {"Al": 17, "Mg": 0, "Sr": 0, "La": 0, "Y": 0, "Sc": 0, "Ta": 14, "Ti": 0, "nitrogen": 33}, "nominal_atomic_percent": {"Si": 25.52, "Al": 6.29, "Ta": 5.18, "O": 42.22, "N": 20.8}, "method": "One small cell of this glass, which a learned potential quenched from the melt. r²SCAN in the DFT code relaxed the atoms without spin, in a cell whose volume the potential had set, and HSE06 was run on the result. A gap lies between a cell's highest filled and lowest empty levels at Γ, so tail and defect states count. The formation energy is from the elements' crystals and O₂ and N₂ molecules, with no correction. The quench is many orders of magnitude faster than any real melt's, and the glass has no hydrogen or pores, so a deposited film may be denser or lighter. This composition may crystallise, unmix or lose nitrogen when it is really melted.", "check_against_measurements": "None of these values has been checked against measurements.", "atoms_in_the_cell": {"Al": 5, "N": 17, "O": 34, "Si": 21, "Ta": 4}, "shows_crystalline_order": false, "formation_energy_ev_per_atom": -2.206, "r2scan_gap_ev": 2.715, "hse06_gap_ev": 3.732, "relaxation": {"converged": true, "steps": 8, "energy_change_ev": -0.165, "largest_force_left_ev_per_angstrom": 0.059}, "structure_from_the_learned_potential": {"cubic_cell_side_angstrom": 10.23, "positions_angstrom": {"Al": [[1.092, 7.581, 6.433], [1.882, 2.3, 3.579], [4.147, 7.597, 6.054], [9.034, 6.541, 8.733], [0.464, 0.009, 2.898]], "N": [[0.969, 2.701, 9.478], [4.105, 9.18, 4.995], [4.533, 9.929, 8.302], [8.777, 1.126, 5.201], [6.093, 4.637, 8.143], [6.824, 8.827, 4.612], [0.067, 1.909, 2.983], [7.435, 0.04, 7.225], [2.989, 6.233, 2.002], [6.339, 1.761, 9.124], [2.228, 1.114, 7.385], [9.596, 3.975, 5.012], [9.334, 8.227, 9.512], [8.231, 6.405, 3.873], [2.106, 3.973, 4.356], [0.345, 0.085, 1.002], [8.031, 7.871, 1.789]], "O": [[9.731, 1.55, 7.712], [1.789, 0.543, 4.18], [5.434, 6.031, 3.09], [5.583, 6.996, 6.833], [7.442, 2.774, 6.91], [5.385, 8.893, 2.582], [7.843, 3.4, 3.546], [2.417, 5.113, 9.854], [8.324, 1.863, 0.758], [2.822, 7.871, 7.293], [7.052, 4.014, 0.303], [5.39, 1.046, 3.85], [7.352, 6.562, 9.778], [0.435, 3.963, 1.246], [10.111, 5.303, 9.2], [0.444, 6.802, 2.881], [6.849, 4.95, 5.508], [9.552, 9.032, 3.652], [1.767, 9.321, 9.106], [1.169, 3.502, 6.915], [4.784, 2.287, 7.125], [5.716, 2.07, 1.508], [6.785, 9.261, 9.819], [0.919, 5.914, 6.151], [3.647, 6.238, 5.075], [4.811, 3.623, 3.506], [9.753, 8.453, 6.498], [1.215, 7.704, 0.68], [2.193, 8.869, 2.725], [8.132, 6.313, 7.293], [1.657, 8.288, 5.029], [4.967, 5.537, 0.286], [3.677, 7.588, 9.789], [3.203, 1.947, 2.476]], "Si": [[0.534, 8.972, 10.138], [1.76, 7.374, 2.137], [6.131, 2.934, 7.847], [2.569, 9.328, 4.318], [6.659, 5.787, 6.897], [4.771, 2.16, 2.815], [6.827, 2.399, 0.409], [5.414, 9.673, 4.038], [6.32, 0.046, 8.604], [6.325, 5.217, 9.741], [7.868, 8.152, 0.12], [8.381, 1.485, 6.861], [9.134, 2.519, 4.155], [3.798, 1.072, 7.553], [9.233, 7.49, 3.023], [0.926, 4.419, 5.59], [1.035, 2.179, 7.831], [8.134, 4.785, 4.492], [3.219, 8.704, 8.689], [3.471, 6.144, 0.33], [0.948, 4.37, 9.957]], "Ta": [[6.587, 7.433, 3.127], [3.636, 5.141, 3.629], [8.408, 9.428, 5.62], [10.175, 2.031, 0.885]]}}, "structure_relaxed_by_dft": {"cubic_cell_side_angstrom": 10.23, "positions_angstrom": {"Al": [[1.06, 7.611, 6.411], [1.881, 2.337, 3.55], [4.149, 7.603, 6.049], [9.045, 6.513, 8.726], [0.428, 0.032, 2.915]], "N": [[0.927, 2.697, 9.456], [4.109, 9.192, 5.003], [4.519, 9.921, 8.303], [8.753, 1.144, 5.173], [6.088, 4.635, 8.149], [6.813, 8.806, 4.651], [0.055, 1.936, 2.984], [7.412, 0.042, 7.225], [2.986, 6.172, 2.004], [6.342, 1.764, 9.14], [2.195, 1.096, 7.373], [9.584, 3.999, 5.009], [9.354, 8.221, 9.491], [8.249, 6.436, 3.896], [2.088, 4.012, 4.352], [0.367, 0.066, 1.018], [8.066, 7.87, 1.769]], "O": [[9.704, 1.55, 7.678], [1.806, 0.553, 4.112], [5.46, 6.03, 3.052], [5.586, 6.995, 6.813], [7.401, 2.78, 6.885], [5.404, 8.888, 2.61], [7.819, 3.427, 3.544], [2.439, 5.103, 9.825], [8.338, 1.86, 0.721], [2.823, 7.866, 7.289], [7.063, 4.025, 0.316], [5.374, 1.058, 3.871], [7.355, 6.565, 9.766], [0.545, 3.914, 1.272], [10.113, 5.298, 9.256], [0.475, 6.807, 2.931], [6.826, 4.965, 5.496], [9.54, 9.042, 3.666], [1.765, 9.273, 9.111], [1.165, 3.496, 6.903], [4.769, 2.261, 7.145], [5.75, 2.076, 1.539], [6.781, 9.248, 9.809], [0.911, 5.936, 6.183], [3.633, 6.261, 5.035], [4.842, 3.64, 3.569], [9.692, 8.424, 6.469], [1.218, 7.666, 0.703], [2.278, 8.822, 2.729], [8.127, 6.283, 7.295], [1.631, 8.354, 5.039], [4.971, 5.518, 0.296], [3.691, 7.567, 9.785], [3.232, 2.033, 2.466]], "Si": [[0.552, 8.943, 10.167], [1.791, 7.353, 2.161], [6.109, 2.93, 7.85], [2.582, 9.338, 4.299], [6.652, 5.777, 6.894], [4.8, 2.194, 2.842], [6.839, 2.418, 0.421], [5.427, 9.683, 4.053], [6.312, 0.045, 8.61], [6.333, 5.22, 9.746], [7.885, 8.147, 0.105], [8.344, 1.491, 6.837], [9.115, 2.553, 4.137], [3.763, 1.059, 7.56], [9.254, 7.49, 3.024], [0.909, 4.438, 5.609], [1.002, 2.174, 7.811], [8.124, 4.813, 4.495], [3.219, 8.676, 8.691], [3.471, 6.12, 0.33], [0.976, 4.358, 9.971]], "Ta": [[6.589, 7.417, 3.101], [3.625, 5.103, 3.643], [8.377, 9.434, 5.6], [10.19, 2.021, 0.868]]}}, "run_times": ["a learned potential's quench at 7 K/ps in LAMMPS, 4 melts to a run, 4 runs (400 to 403 atoms): 4,196 to 5,035 s each on 4 vCPUs (AMD EPYC).", "a learned potential's quench of 6 small cells in LAMMPS (81 atoms): 268 s on 4 vCPUs (AMD EPYC).", "r²SCAN relaxation, 6 runs (79 to 81 atoms): 25 to 74 s each on 16 vCPUs (AMD EPYC, Intel Xeon).", "r²SCAN single point, 6 runs (79 to 81 atoms): 6 to 22 s each on 16 vCPUs (AMD EPYC, Intel Xeon).", "HSE06 single point, 6 runs (79 to 81 atoms): 12 to 32 s each on 16 vCPUs (AMD EPYC, Intel Xeon)."]}